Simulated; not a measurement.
{"formula": "IrSiS", "space_group": "P2_1/c", "property": "phonon spectrum", "method": {"name": "harmonic phonons by finite displacements in r²SCAN", "program": "The DFT code for the forces and phonopy 4.13 for the interpolation, with our own scripts for the force constants and sums", "known_error": "In our tests of r²SCAN on insulators without moments, the highest optical frequency at Γ, without any longitudinal shift, was typically 1.3% from the measured one (91 crystals) and the entropy at 298 K 1.2% (62), with nine in ten within about 6 and 4%, but one soft polar mode was 30% too low."}, "notes": ["The force constants are from frozen waves at 8 distinct wavevectors, on a superlattice that is at least 11 Å across.", "The LO–TO splitting is from Born charges and ε∞ found by perturbation theory with r²SCAN.", "The sums over the modes are given whether or not the crystal survives to each temperature, and leave out anharmonicity and thermal expansion.", "An instability between the calculated wavevectors could be missed, as could a weak one to a uniform strain.", "The Debye temperature is that of a Debye spectrum with the same mean frequency, and can lie far from the usual one, which rests on the sound waves.", "The dispersion's lines are in the reciprocal axes of the conventional cell, and run from Γ up to the wave that doubles the primitive cell. A point with * is interpolated, which is least sure for the lowest branches, and can make a real mode imaginary. At ζ = 0 the longitudinal modes have their shift for that direction.", "Wavevectors q are in the reciprocal axes of the conventional cell.", "The values leave out spin–orbit coupling.", "The remaining notes are on the crystal's structure and ground state.", "The gap in r²SCAN is typically 20 to 30% too narrow, by our tests."], "values": {"has_imaginary_modes": false, "highest_frequency_cm-1": 527, "optical_frequencies_at_gamma_cm-1": [119, 123, 128, 141, 145, 145, 160, 188, 194, 269, 270, 275, 280, 289, 301, 301, 310, 310, 312, 326, 334, 336, 353, 358, 376, 391, 398, 402, 431, 462, 470, 473, 526], "frequencies_at_zone_boundary_cm-1": {"q = (1/2, 0, 0)": [74, 81, 100, 103, 127, 142, 148, 151, 154, 154, 169, 178, 264, 270, 274, 274, 283, 296, 300, 312, 312, 313, 330, 336, 341, 342, 365, 390, 407, 412, 420, 422, 462, 470, 479, 527], "q = (0, 1/2, 0)": [82, 82, 99, 99, 127, 127, 141, 141, 163, 163, 186, 186, 256, 256, 266, 266, 299, 299, 302, 302, 312, 312, 328, 328, 345, 345, 376, 376, 408, 408, 422, 422, 462, 462, 509, 509], "q = (0, 0, 1/2)": [82, 82, 95, 95, 133, 133, 145, 145, 159, 159, 172, 172, 264, 264, 277, 277, 286, 286, 310, 310, 314, 314, 334, 334, 344, 344, 384, 384, 400, 400, 419, 419, 470, 470, 504, 504], "q = (1/2, 0, 1/2)": [100, 100, 108, 108, 129, 129, 134, 134, 161, 161, 192, 192, 259, 259, 261, 261, 293, 293, 305, 305, 316, 316, 337, 337, 343, 343, 368, 368, 412, 412, 416, 416, 462, 462, 509, 509], "q = (1/2, 1/2, 1/2)": [103, 103, 109, 109, 144, 144, 155, 155, 156, 156, 196, 196, 242, 242, 251, 251, 294, 294, 295, 295, 323, 323, 345, 345, 354, 354, 367, 367, 420, 420, 425, 425, 467, 467, 507, 507], "q = (0, 1/2, 1/2)": [108, 108, 123, 123, 130, 130, 139, 139, 160, 160, 176, 176, 252, 252, 260, 260, 287, 287, 310, 310, 317, 317, 343, 343, 349, 349, 379, 379, 415, 415, 421, 421, 472, 472, 500, 500], "q = (1/2, 1/2, 0)": [111, 111, 121, 121, 132, 132, 146, 146, 161, 161, 170, 170, 248, 248, 262, 262, 299, 299, 301, 301, 317, 317, 336, 336, 345, 345, 382, 382, 417, 417, 428, 428, 459, 459, 507, 507]}, "dispersion_cm-1": {"(ζ, 0, 0)": {"ζ = 0": [0, 0, 0, 119, 123, 128, 141, 145, 145, 160, 188, 194, 270, 270, 275, 280, 289, 301, 301, 310, 310, 317, 326, 334, 335, 353, 358, 389, 391, 402, 413, 431, 462, 473, 482, 526], "ζ = 1/4*": [46, 47, 80, 118, 119, 136, 139, 147, 149, 158, 180, 187, 266, 272, 273, 277, 292, 293, 301, 310, 311, 315, 326, 335, 338, 348, 363, 389, 400, 409, 413, 428, 462, 472, 480, 526], "ζ = 1/2": [74, 81, 100, 103, 127, 142, 148, 151, 154, 154, 169, 178, 264, 270, 274, 274, 283, 296, 300, 312, 312, 313, 330, 336, 341, 342, 365, 390, 407, 412, 420, 422, 462, 470, 479, 527]}, "(0, ζ, 0)": {"ζ = 0": [0, 0, 0, 119, 123, 128, 141, 145, 147, 160, 188, 194, 269, 270, 279, 280, 293, 301, 301, 310, 310, 312, 326, 334, 335, 353, 359, 376, 391, 398, 413, 431, 462, 469, 489, 526], "ζ = 1/4*": [41, 53, 84, 113, 126, 127, 140, 141, 153, 162, 187, 191, 262, 265, 270, 275, 298, 300, 304, 307, 308, 310, 327, 330, 338, 349, 366, 379, 401, 404, 415, 429, 460, 467, 496, 521], "ζ = 1/2": [82, 82, 99, 99, 127, 127, 141, 141, 163, 163, 186, 186, 256, 256, 266, 266, 299, 299, 302, 302, 312, 312, 328, 328, 345, 345, 376, 376, 408, 408, 422, 422, 462, 462, 509, 509]}, "(0, 0, ζ)": {"ζ = 0": [0, 0, 0, 119, 123, 128, 141, 145, 145, 160, 188, 194, 270, 272, 275, 280, 289, 301, 303, 310, 310, 312, 326, 334, 335, 353, 358, 391, 396, 402, 410, 431, 462, 473, 478, 526], "ζ = 1/4*": [46, 48, 84, 109, 125, 134, 137, 140, 155, 161, 181, 184, 266, 270, 277, 280, 289, 290, 307, 310, 311, 313, 330, 334, 337, 348, 371, 395, 395, 402, 411, 427, 465, 473, 487, 519], "ζ = 1/2": [82, 82, 95, 95, 133, 133, 145, 145, 159, 159, 172, 172, 264, 264, 277, 277, 286, 286, 310, 310, 314, 314, 334, 334, 344, 344, 384, 384, 400, 400, 419, 419, 470, 470, 504, 504]}}, "density_of_states": {"bin_width_cm-1": 40, "percent_of_modes": [0, 2, 8, 15, 8, 0, 11, 16, 11, 6, 11, 6, 5, 1]}, "mean_frequency_cm-1": 284, "mean_frequency_by_element_cm-1": {"Ir": 156, "Si": 381, "S": 314}, "debye_temperature_of_the_mean_frequency_K": 544, "widest_gap_cm-1": 46, "branch_groups": [{"branches": 12, "range_cm-1": [0, 196], "kinetic_energy_percent": {"Ir": 89}}, {"branches": 20, "range_cm-1": [242, 431], "kinetic_energy_percent": {"S": 56, "Si": 38}}, {"branches": 4, "range_cm-1": [455, 527], "kinetic_energy_percent": {"Si": 93}}], "zero_point_energy_meV_per_atom": 52.7, "vibrational_free_energy_meV_per_atom": {"50 K": 53, "100 K": 51, "200 K": 41, "298 K": 22, "600 K": -75, "1000 K": -261}, "vibrational_entropy_J_per_K_mol_atoms": {"50 K": 1.2, "100 K": 5.2, "200 K": 14.5, "298 K": 22.2, "600 K": 38.1, "1000 K": 50.5}, "isochoric_heat_capacity_J_per_K_mol_atoms": {"50 K": 3.1, "100 K": 9.1, "200 K": 17.5, "298 K": 21.0, "600 K": 23.8, "1000 K": 24.5}, "isochoric_specific_heat_at_298_K_J_per_g_K": 0.25, "mean_on_site_force_constant_N_per_m": {"Ir": 330, "Si": 256, "S": 195}, "rms_displacement_along_one_axis_at_298_K_Å": {"Ir": 0.051, "Si": 0.061, "S": 0.061}, "rms_displacement_along_one_axis_at_0_K_Å": {"Ir": 0.026, "Si": 0.043, "S": 0.043}, "rms_displacement_by_axis_at_298_K_Å": {"Ir": {"a": 0.052, "b": 0.05, "c": 0.052}, "Si": {"a": 0.062, "b": 0.059, "c": 0.059}, "S": {"a": 0.062, "b": 0.06, "c": 0.061}}}, "structure": {"cell": {"a": 5.861, "b": 5.896, "c": 5.954, "beta": 111.6}, "sites": [["Ir", "4e", 0.2283, 0.005, 0.2079], ["Si", "4e", 0.1606, 0.1304, 0.8164], ["S", "4e", 0.3392, 0.6126, 0.1355]], "relaxed_in": "r²SCAN", "starting_structure": "a guess, made by putting other elements into another crystal's structure, and relaxing or resizing it with learned potentials"}, "ground_state": {"method": "r²SCAN", "program": "dft", "energy_above_hull_meV_per_atom": 0, "magnetic_order": "none"}, "notes_on_the_results": {"notes": ["The optical frequencies at Γ are without the shift of the longitudinal modes, which takes none above the highest.", "The zone's boundary is listed only where a wave doubles the cell. The softest mode there has 81% of its kinetic energy on Ir and 11% on Si, and moves the atoms mostly along c."]}, "run_times": {"this_property": ["r²SCAN single point, 19 runs (12 atoms, 128 k-points): 17 to 33 s each on 4 vCPUs (AMD EPYC), summing to 8.4 min.", "r²SCAN single point, 63 runs (24 atoms, 64 k-points): 12 to 22 s each on 16 vCPUs, summing to 18 min.", "r²SCAN DFPT permittivity and Born charges with their ground state (12 atoms, 128 k-points, further k-points of its own for the field's response): 67 s on 16 vCPUs (AMD EPYC).", "phonopy, phonon spectrum and thermal properties from given force constants (12 atoms): 5 s on 4 vCPUs (AMD EPYC).", "phonopy, phonon density of states from given force constants (12 atoms): 3 s on 4 vCPUs (AMD EPYC).", "phonopy, phonon dispersion from given force constants (12 atoms): 2 s on 4 vCPUs (AMD EPYC).", "Together these used 5.8 vCPU-hours."]}}